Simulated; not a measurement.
{"material": "Pnma NdRhO₃(001) on I-42d ZnSnP₂(110)", "family": "junctions of semiconductors and insulators", "design": {"substrate": "ZnSnP2", "film": "NdRhO3", "fit": 1}, "method": "One abrupt interface between two stoichiometric slabs in vacuum, at 0 K, with the film strained to the substrate. Indices are on the axes of each space group's standard setting. Each crystal was relaxed beforehand in r²SCAN+rVV10 in VASP. The learned potential PET-MAD ranked its faces and endings, and with D3 chose the arrangement, and but for magnetic metals and some other magnets set the film's thinning and inner displacements and each slab's far face, which DFT holds as they are. r²SCAN+rVV10 in our DFT code (PAW, 480 eV, dipole correction) relaxed up to 6 Å on each side of the interface, and the same atoms of each slab alone, for up to three pairs of endings. The values are those of the pair with the highest work of separation less the cost of its two cuts, which is the potential's less what the bare slabs gain in DFT. Band edges are those of the unstrained bulk crystals in HSE06, plus any spin–orbit shift from r²SCAN in VASP, lined up by the atoms' potentials in each slab's middle, and followed to the interface along any field there.", "check_against_measurements": {"summary": "The valence offsets were compared with published measurements on 103 pairs, whatever face was measured, and the conduction offsets on 40, many of them derived from measured gaps. They were 0.91 and 0.93 eV off (root mean square). Half of the valence offsets were within 0.38 eV, but 19 missed by over 1 eV, and the worst by 3.9 eV. Sorted afterwards, those with a face that is said to be made neutral by a partly filled plane, or with a warning of a field, did no better than predicting no change, and those with a gap of over 6 eV were about 1.2 eV off. The work and the dipole are unchecked. About a fifth of the library was added after this comparison: most of its magnets, ordered alloys and semimetals, every crystal of over 24 atoms, and those with Pr, Nd or a noble gas.", "properties": {"valence offset": {"bar": "missed, with a mean error in a change of 0.92 eV, against a bar of 0.35 and 1.76 for predicting no change", "least_change_taken_as_resolved": "0.95 eV"}, "conduction offset": {"bar": "missed, with a mean error in a change of 0.70 eV, against a bar of 0.35 and 1.42 for predicting no change", "least_change_taken_as_resolved": "0.95 eV"}}}, "known_limit": "Our DFT code often warns that a k-mesh, which is shifted off Γ, lacks the crystal's symmetry. For 107 bulk crystals with that warning, the HSE06 gaps were within 0.1 eV of VASP's. Its effect on the slabs is untested.", "warnings": ["The 4f electrons of Nd are held in the core, as for a trivalent atom, by pslibrary's PAW files with an added f projector that was set by agreement with VASP.", "In real NdRhO₃, 4f levels can lie inside this gap, which may then be narrower, and neither code has them.", "Nothing tests how far the two crystals would react in time, or whether this interface could be grown. Other faces, endings or oxygen contents can give very different values."], "caution": "Some of these results are doubtful; see the notes after them.", "substrate": {"formula": "ZnSnP2", "space_group": "I-42d", "lattice_lengths_A": [5.631, 5.631, 11.285], "face": "(110)", "cells_in_the_ending": 1, "outer_planes_before_relaxing": "ZnSnP₂, ZnSnP₂ at 2.1 Å", "on_the_relaxed_bare_face": "each element's outermost atom lies at a depth of 0.0 Å for P, 0.6 Å for Sn and 0.7 Å for Zn", "hse06_gap_eV": 1.72, "r2scan_rvv10_gap_without_spin_orbit_coupling_eV": 1.29, "spin_orbit_coupling_included": true, "bare_ionisation_energy_eV": 5.61, "bare_electron_affinity_eV": 3.9}, "film": {"formula": "NdRhO3", "space_group": "Pnma", "lattice_lengths_A": [5.823, 7.769, 5.342], "face": "(001)", "cells_in_the_ending": 1, "outer_planes_before_relaxing": "O₂, O at 0.4 Å, Nd₂Rh₂ at 1.0 Å, O at 1.6 Å", "on_the_relaxed_bare_face": "each element's outermost atom lies at a depth of 0.0 Å for O, 0.5 Å for Nd and 1.1 Å for Rh", "note": "The lattice lengths are the unstrained crystal's, and the bare levels the strained film's.", "hse06_gap_eV": 2.26, "r2scan_rvv10_gap_without_spin_orbit_coupling_eV": 0.92, "spin_orbit_coupling_included": true, "bare_ionisation_energy_eV": 5.59, "bare_electron_affinity_eV": 3.33}, "fit": "2 cells of NdRhO₃(001) on 2 of ZnSnP₂(110), with [010] along [1-10], in 89.9 Å² and 276 atoms; the film is strained by +2.5% and −3.1% in the plane and +1.1% along its normal", "values": {"valence_offset_eV": -0.77, "conduction_offset_eV": -0.22, "work_of_separation_J_per_m2": 1.96, "shortest_distance_across_A": 2.04, "interface_dipole_eV": -0.79, "alignment": "staggered (type II), with the lower conduction edge in NdRhO₃ and the higher valence edge in ZnSnP₂"}, "standard_errors": {}, "definitions": {"valence_offset_eV": "The film's valence edge less the substrate's.", "conduction_offset_eV": "The film's conduction edge less the substrate's.", "work_of_separation_J_per_m2": "The energy to part the interface into two relaxed slabs, with the film still strained.", "shortest_distance_across_A": "The shortest distance between an atom of the substrate and one of the film.", "interface_dipole_eV": "How far joining raises the film's levels against the substrate's, from where a common vacuum level puts them."}, "search": ["the learned potential PET-MAD, with D3's dispersion, relaxed 32 placings, and has a work of separation of 1.82 J/m² for this one", "ZnSnP₂ ends, before relaxing and in one cell of its face, in ZnSnP₂, ZnSnP₂ at 2.1 Å", "NdRhO₃ ends, before relaxing and in one cell of its face, in O₂, O at 0.4 Å, Nd₂Rh₂ at 1.0 Å, O at 1.6 Å", "the potential has no spin, and was given La in place of Nd"], "other_endings": [], "bonding": "shortest distance across 2.04 Å (O–Zn, the film's atom first); contacts within 1.17 times their covalent radii and 0.7 Å of both atoms' shortest: O–Zn 2.2 per nm² at 2.04–2.05 Å, O–Sn 3.3 per nm² at 2.13–2.17 Å, Rh–P 4.5 per nm² at 2.36–2.46 Å, Nd–P 1.1 per nm² at 3.11 Å", "structure": {"cell_A": [[4.591, 6.506, 0.0], [-9.221, 6.506, 0.0], [0.0, 0.0, 60.48]], "symbols": "P Zn Sn P P Zn Sn P P Zn Sn P P Zn Sn P P Zn Sn P P Zn Sn P P Zn Sn P P Zn Sn P P Zn Sn P P Zn Sn P P Zn Sn P P Zn Sn P P Zn Sn P P Zn Sn P P Zn Sn P P Zn Sn P P Zn Sn P P Zn Sn P P Zn Sn P P Zn Sn P P Zn Sn P P Zn Sn P P Zn Sn P P Zn Sn P O O O Nd Rh Rh Nd O O O O O O Nd Rh Rh Nd O O O O O O Nd Rh Rh Nd O O O O O O Nd Rh Rh Nd O O O O O O Nd Rh Rh Nd O O O O O O Nd Rh Rh Nd O O O O O O Nd Rh Rh Nd O O O O O O Nd Rh Rh Nd O O O O O O Nd Rh Rh Nd O O O O O O Nd Rh Rh Nd O O O O O O Nd Rh Rh Nd O O O O O O Nd Rh Rh Nd O O O O O O Nd Rh Rh Nd O O O O O O Nd Rh Rh Nd O O O O O O Nd Rh Rh Nd O O O O O O Nd Rh Rh Nd O O O O O O Nd Rh Rh Nd O O O O O O Nd Rh Rh Nd O O O", "substrate_atoms": 96, "positions_from_the_learned_potential_A": [[-3.33, 7.29, 6.71], [-0.83, 3.08, 7.3], [-5.51, 6.22, 7.27], [1.23, 3.89, 6.64], [-4.7, 10.49, 8.8], [2.24, 3.29, 8.74], [-9.19, 6.5, 8.86], [-6.86, 7.43, 8.97], [1.2, 4.12, 10.76], [-5.76, 6.5, 10.88], [-1.16, 3.24, 10.87], [-3.5, 7.24, 10.95], [-6.97, 7.25, 12.77], [0.0, 0.0, 12.85], [2.3, 3.25, 12.85], [-4.57, 10.64, 12.94], [-3.42, 7.39, 14.76], [-1.16, 3.25, 14.85], [-5.77, 6.51, 14.85], [1.09, 4.0, 14.93], [-4.68, 10.5, 16.75], [2.3, 3.25, 16.84], [0.0, 0.0, 16.84], [-6.87, 7.39, 16.92], [1.19, 4.14, 18.74], [-5.77, 6.51, 18.83], [-1.16, 3.25, 18.83], [-3.52, 7.25, 18.91], [-6.97, 7.25, 20.73], [0.0, 0.0, 20.82], [2.3, 3.25, 20.82], [-4.57, 10.64, 20.9], [-3.42, 7.39, 22.72], [-1.16, 3.25, 22.81], [-5.77, 6.51, 22.81], [1.09, 4.0, 22.9], [-4.65, 10.46, 24.75], [-6.89, 9.73, 24.76], [4.55, 6.47, 24.82], [-6.92, 7.36, 24.9], [1.2, 4.26, 26.53], [-5.83, 6.49, 26.81], [-1.07, 3.31, 26.72], [-3.58, 7.12, 26.75], [-6.54, 7.54, 28.84], [-8.68, 6.6, 28.49], [2.2, 3.52, 28.66], [-4.58, 10.79, 28.72], [-1.02, 0.79, 6.71], [-3.14, 9.59, 7.3], [1.4, 6.22, 7.27], [-1.08, 10.4, 6.64], [-2.38, 3.98, 8.8], [-0.07, 9.8, 8.74], [-2.28, 6.5, 8.86], [0.04, 7.43, 8.97], [-5.71, 4.12, 10.76], [1.15, 6.5, 10.88], [-3.48, 9.75, 10.87], [3.4, 7.24, 10.95], [-0.06, 7.25, 12.77], [-2.31, 6.51, 12.85], [-4.61, 3.25, 12.85], [-2.26, 4.14, 12.94], [-1.1, 0.88, 14.76], [-3.47, 9.76, 14.85], [1.14, 6.51, 14.85], [-1.22, 10.5, 14.93], [-2.36, 4.0, 16.75], [-4.61, 3.25, 16.84], [-2.31, 6.51, 16.84], [0.04, 7.39, 16.92], [-5.71, 4.14, 18.74], [1.14, 6.51, 18.83], [-3.47, 9.76, 18.83], [3.39, 7.25, 18.91], [-0.06, 7.25, 20.73], [-2.31, 6.51, 20.82], [-4.61, 3.25, 20.82], [-2.26, 4.14, 20.9], [-1.1, 0.88, 22.72], [-3.47, 9.76, 22.81], [1.14, 6.51, 22.81], [-1.22, 10.5, 22.9], [-2.37, 4.0, 24.68], [-4.62, 3.28, 24.79], [-2.26, 6.5, 24.75], [0.07, 7.42, 24.92], [-5.78, 4.13, 26.68], [1.18, 6.56, 26.89], [-3.47, 9.61, 26.85], [-1.14, 0.81, 26.94], [-0.26, 6.91, 28.82], [-2.52, 6.12, 28.57], [-0.11, 9.36, 28.53], [-2.29, 3.69, 28.85], [-6.15, 6.79, 53.84], [-3.67, 10.3, 53.83], [-6.31, 9.54, 53.29], [-6.28, 4.64, 52.99], [-5.15, 11.12, 52.8], [-7.41, 7.91, 52.8], [-4.32, 8.13, 53.08], [-4.26, 3.23, 52.59], [-4.12, 6.03, 51.84], [-2.27, 8.66, 51.84], [-6.49, 7.68, 51.07], [-4.58, 10.43, 51.04], [-6.5, 4.83, 50.69], [-2.14, 6.63, 50.24], [-2.97, 9.64, 50.14], [-5.26, 6.39, 50.15], [-8.47, 6.23, 50.12], [-4.07, 7.99, 49.6], [-4.11, 5.09, 49.06], [-1.34, 9.0, 49.06], [-6.44, 6.7, 48.44], [-3.61, 10.63, 48.42], [-6.39, 9.63, 47.93], [-6.11, 4.57, 47.49], [-5.27, 11.27, 47.39], [-7.57, 8.01, 47.39], [-4.41, 8.21, 47.29], [-4.12, 3.14, 46.85], [-4.08, 6.08, 46.33], [-2.31, 8.64, 46.36], [-6.38, 7.7, 45.74], [-4.62, 10.27, 45.72], [-6.43, 4.77, 45.23], [-2.11, 6.58, 44.79], [-2.96, 9.64, 44.69], [-5.26, 6.39, 44.69], [-8.41, 6.19, 44.59], [-4.09, 8.01, 44.15], [-4.14, 5.07, 43.63], [-1.31, 9.01, 43.66], [-6.44, 6.7, 43.04], [-3.61, 10.63, 43.02], [-6.39, 9.63, 42.53], [-6.11, 4.57, 42.09], [-5.27, 11.27, 41.99], [-7.57, 8.01, 41.99], [-4.41, 8.21, 41.89], [-4.12, 3.14, 41.45], [-4.08, 6.08, 40.93], [-2.31, 8.64, 40.95], [-6.38, 7.7, 40.34], [-4.62, 10.27, 40.32], [-6.43, 4.77, 39.83], [-2.11, 6.58, 39.38], [-2.96, 9.64, 39.29], [-5.26, 6.39, 39.29], [-8.41, 6.19, 39.19], [-4.09, 8.01, 38.74], [-4.14, 5.07, 38.23], [-1.31, 9.01, 38.26], [-6.44, 6.7, 37.64], [-3.61, 10.63, 37.62], [-6.39, 9.63, 37.13], [-6.11, 4.57, 36.69], [-5.27, 11.27, 36.59], [-7.57, 8.01, 36.59], [-4.41, 8.21, 36.49], [-4.12, 3.14, 36.05], [-4.11, 6.07, 35.49], [-2.29, 8.67, 35.51], [-6.42, 7.7, 34.91], [-4.6, 10.29, 34.89], [-6.48, 4.82, 34.38], [-2.1, 6.59, 33.94], [-2.95, 9.65, 33.81], [-5.26, 6.38, 33.82], [-8.47, 6.19, 33.71], [-4.02, 7.96, 33.25], [-4.15, 5.08, 32.7], [-1.36, 8.97, 32.76], [-6.48, 6.67, 32.21], [-3.55, 10.63, 32.1], [-6.07, 9.4, 31.53], [-6.15, 4.73, 31.03], [-5.22, 11.17, 30.99], [-7.48, 8.01, 30.99], [-4.04, 8.19, 30.92], [-4.32, 3.23, 30.57], [-4.03, 6.01, 29.94], [-2.04, 9.01, 29.88], [-1.54, 3.54, 53.84], [0.94, 7.05, 53.83], [-1.7, 6.29, 53.29], [-1.67, 1.38, 52.99], [-0.54, 7.86, 52.8], [-2.8, 4.66, 52.8], [0.29, 4.88, 53.08], [-8.87, 6.48, 52.59], [0.49, 2.78, 51.84], [2.34, 5.41, 51.84], [-1.88, 4.43, 51.07], [0.03, 7.17, 51.04], [-1.89, 1.58, 50.69], [-6.75, 9.88, 50.24], [1.64, 6.39, 50.14], [-0.65, 3.14, 50.15], [-3.86, 2.98, 50.12], [0.54, 4.73, 49.6], [0.5, 1.83, 49.06], [3.27, 5.75, 49.06], [-1.83, 3.44, 48.44], [1.0, 7.38, 48.42], [-1.78, 6.38, 47.93], [-1.5, 1.31, 47.49], [-0.66, 8.01, 47.39], [-2.96, 4.76, 47.39], [0.2, 4.96, 47.29], [-8.73, 6.39, 46.85], [0.53, 2.82, 46.33], [2.3, 5.38, 46.36], [-1.77, 4.45, 45.74], [-0.01, 7.02, 45.72], [-1.82, 1.52, 45.23], [-6.72, 9.84, 44.79], [1.65, 6.38, 44.69], [-0.65, 3.13, 44.69], [-3.8, 2.94, 44.59], [0.52, 4.76, 44.15], [0.47, 1.82, 43.63], [3.3, 5.75, 43.66], [-1.83, 3.44, 43.04], [1.0, 7.38, 43.02], [-1.78, 6.38, 42.53], [-1.5, 1.31, 42.09], [-0.66, 8.01, 41.99], [-2.96, 4.76, 41.99], [0.2, 4.96, 41.89], [-8.73, 6.39, 41.45], [0.53, 2.82, 40.93], [2.3, 5.38, 40.95], [-1.77, 4.45, 40.34], [-0.01, 7.02, 40.32], [-1.82, 1.52, 39.83], [-6.72, 9.84, 39.38], [1.65, 6.38, 39.29], [-0.65, 3.13, 39.29], [-3.8, 2.94, 39.19], [0.52, 4.76, 38.74], [0.47, 1.82, 38.23], [3.3, 5.75, 38.26], [-1.83, 3.44, 37.64], [1.0, 7.38, 37.62], [-1.78, 6.38, 37.13], [-1.5, 1.31, 36.69], [-0.66, 8.01, 36.59], [-2.96, 4.76, 36.59], [0.2, 4.96, 36.49], [-8.73, 6.39, 36.05], [0.49, 2.8, 35.51], [2.33, 5.41, 35.52], [-1.83, 4.43, 34.9], [0.02, 7.04, 34.9], [-1.89, 1.54, 34.36], [-6.65, 9.78, 33.84], [1.66, 6.36, 33.83], [-0.66, 3.08, 33.84], [-3.85, 2.93, 33.71], [0.61, 4.65, 33.35], [0.46, 1.83, 32.71], [3.24, 5.7, 32.71], [-1.79, 3.36, 32.12], [0.96, 7.23, 32.08], [-1.77, 6.3, 31.59], [-1.58, 1.28, 31.02], [-0.7, 7.95, 31.0], [-2.92, 4.72, 30.98], [0.2, 4.89, 31.13], [-8.92, 6.54, 30.52], [0.63, 2.84, 29.93], [2.3, 5.2, 29.99]], "relaxed_positions_A": [[-3.33, 7.29, 6.71], [-0.83, 3.08, 7.3], [-5.51, 6.22, 7.27], [1.23, 3.89, 6.64], [-4.7, 10.49, 8.8], [2.24, 3.29, 8.74], [-9.19, 6.5, 8.86], [-6.86, 7.43, 8.97], [1.2, 4.12, 10.76], [-5.76, 6.5, 10.88], [-1.16, 3.24, 10.87], [-3.5, 7.24, 10.95], [-6.97, 7.25, 12.77], [0.0, 0.0, 12.85], [2.3, 3.25, 12.85], [-4.57, 10.64, 12.94], [-3.42, 7.39, 14.76], [-1.16, 3.25, 14.85], [-5.77, 6.51, 14.85], [1.09, 4.0, 14.93], [-4.68, 10.5, 16.75], [2.3, 3.25, 16.84], [0.0, 0.0, 16.84], [-6.87, 7.39, 16.92], [1.19, 4.14, 18.74], [-5.77, 6.51, 18.83], [-1.16, 3.25, 18.83], [-3.52, 7.25, 18.91], [-6.97, 7.25, 20.73], [0.0, 0.0, 20.82], [2.3, 3.25, 20.82], [-4.57, 10.64, 20.9], [-3.42, 7.39, 22.72], [-1.16, 3.25, 22.81], [-5.77, 6.51, 22.81], [1.09, 4.0, 22.9], [-4.66, 10.45, 24.76], [-6.89, 9.73, 24.75], [4.54, 6.47, 24.83], [-6.92, 7.37, 24.9], [1.18, 4.28, 26.51], [-5.84, 6.49, 26.81], [-1.07, 3.3, 26.72], [-3.59, 7.11, 26.75], [-6.5, 7.58, 28.87], [-8.64, 6.58, 28.51], [2.17, 3.53, 28.65], [-4.61, 10.78, 28.72], [-1.02, 0.79, 6.71], [-3.14, 9.59, 7.3], [1.4, 6.22, 7.27], [-1.08, 10.4, 6.64], [-2.38, 3.98, 8.8], [-0.07, 9.8, 8.74], [-2.28, 6.5, 8.86], [0.04, 7.43, 8.97], [-5.71, 4.12, 10.76], [1.15, 6.5, 10.88], [-3.48, 9.75, 10.87], [3.4, 7.24, 10.95], [-0.06, 7.25, 12.77], [-2.31, 6.51, 12.85], [-4.61, 3.25, 12.85], [-2.26, 4.14, 12.94], [-1.1, 0.88, 14.76], [-3.47, 9.76, 14.85], [1.14, 6.51, 14.85], [-1.22, 10.5, 14.93], [-2.36, 4.0, 16.75], [-4.61, 3.25, 16.84], [-2.31, 6.51, 16.84], [0.04, 7.39, 16.92], [-5.71, 4.14, 18.74], [1.14, 6.51, 18.83], [-3.47, 9.76, 18.83], [3.39, 7.25, 18.91], [-0.06, 7.25, 20.73], [-2.31, 6.51, 20.82], [-4.61, 3.25, 20.82], [-2.26, 4.14, 20.9], [-1.1, 0.88, 22.72], [-3.47, 9.76, 22.81], [1.14, 6.51, 22.81], [-1.22, 10.5, 22.9], [-2.38, 3.98, 24.69], [-4.63, 3.28, 24.8], [-2.26, 6.49, 24.75], [0.08, 7.43, 24.92], [-5.79, 4.14, 26.7], [1.18, 6.57, 26.92], [-3.47, 9.6, 26.85], [-1.12, 0.79, 26.97], [-0.3, 6.94, 28.81], [-2.59, 6.14, 28.6], [-0.13, 9.38, 28.55], [-2.29, 3.72, 28.87], [-6.12, 6.79, 53.71], [-3.65, 10.29, 53.71], [-6.28, 9.54, 53.17], [-6.25, 4.63, 52.87], [-5.12, 11.11, 52.68], [-7.39, 7.91, 52.68], [-4.3, 8.13, 52.96], [-4.24, 3.22, 52.47], [-4.09, 6.03, 51.72], [-2.25, 8.66, 51.72], [-6.47, 7.67, 50.95], [-4.56, 10.42, 50.92], [-6.48, 4.83, 50.57], [-2.12, 6.62, 50.12], [-2.94, 9.64, 50.02], [-5.24, 6.39, 50.03], [-8.45, 6.23, 49.99], [-4.04, 7.98, 49.48], [-4.08, 5.08, 48.94], [-1.31, 9.0, 48.94], [-6.42, 6.69, 48.32], [-3.59, 10.63, 48.3], [-6.37, 9.63, 47.81], [-6.08, 4.56, 47.37], [-5.24, 11.26, 47.27], [-7.54, 8.01, 47.27], [-4.39, 8.2, 47.17], [-4.1, 3.14, 46.73], [-4.05, 6.07, 46.21], [-2.28, 8.63, 46.23], [-6.36, 7.7, 45.62], [-4.59, 10.26, 45.6], [-6.41, 4.76, 45.11], [-2.08, 6.58, 44.66], [-2.94, 9.63, 44.57], [-5.23, 6.38, 44.57], [-8.39, 6.19, 44.47], [-4.07, 8.0, 44.02], [-4.11, 5.07, 43.51], [-1.29, 9.0, 43.54], [-6.42, 6.69, 42.92], [-3.59, 10.63, 42.9], [-6.37, 9.63, 42.41], [-6.08, 4.56, 41.97], [-5.24, 11.26, 41.87], [-7.54, 8.01, 41.87], [-4.39, 8.2, 41.77], [-4.1, 3.14, 41.33], [-4.05, 6.07, 40.81], [-2.28, 8.63, 40.83], [-6.36, 7.7, 40.22], [-4.59, 10.26, 40.2], [-6.41, 4.76, 39.71], [-2.08, 6.58, 39.26], [-2.94, 9.63, 39.17], [-5.23, 6.38, 39.17], [-8.39, 6.19, 39.07], [-4.07, 8.0, 38.62], [-4.11, 5.07, 38.11], [-1.29, 9.0, 38.14], [-6.42, 6.69, 37.52], [-3.59, 10.63, 37.5], [-6.37, 9.63, 37.01], [-6.08, 4.56, 36.57], [-5.24, 11.26, 36.47], [-7.54, 8.01, 36.47], [-4.39, 8.2, 36.36], [-4.1, 3.14, 35.93], [-4.08, 6.08, 35.42], [-2.28, 8.65, 35.43], [-6.35, 7.72, 34.82], [-4.59, 10.25, 34.8], [-6.5, 4.84, 34.31], [-2.1, 6.6, 33.92], [-2.93, 9.63, 33.76], [-5.23, 6.38, 33.75], [-8.43, 6.16, 33.63], [-3.95, 7.92, 33.19], [-4.08, 5.04, 32.72], [-1.31, 8.98, 32.75], [-6.5, 6.66, 32.18], [-3.57, 10.65, 32.08], [-6.09, 9.42, 31.58], [-6.1, 4.66, 31.16], [-5.23, 11.18, 30.97], [-7.48, 8.02, 31.0], [-4.1, 8.23, 30.91], [-4.32, 3.23, 30.61], [-4.07, 6.03, 30.01], [-2.09, 9.04, 29.94], [-1.51, 3.53, 53.71], [0.96, 7.04, 53.71], [-1.67, 6.29, 53.17], [-1.64, 1.38, 52.87], [-0.51, 7.86, 52.68], [-2.78, 4.65, 52.68], [0.31, 4.87, 52.96], [-8.85, 6.47, 52.47], [0.52, 2.78, 51.72], [2.36, 5.4, 51.72], [-1.86, 4.42, 50.95], [0.05, 7.17, 50.92], [-1.87, 1.57, 50.57], [-6.73, 9.88, 50.12], [1.67, 6.39, 50.02], [-0.63, 3.14, 50.03], [-3.84, 2.97, 49.99], [0.57, 4.73, 49.48], [0.53, 1.83, 48.94], [3.3, 5.74, 48.94], [-1.81, 3.44, 48.32], [1.02, 7.37, 48.3], [-1.76, 6.38, 47.81], [-1.47, 1.31, 47.37], [-0.63, 8.01, 47.27], [-2.93, 4.76, 47.27], [0.22, 4.95, 47.17], [-8.71, 6.39, 46.73], [0.56, 2.82, 46.21], [2.33, 5.38, 46.23], [-1.75, 4.45, 45.62], [0.02, 7.01, 45.6], [-1.8, 1.51, 45.11], [-6.69, 9.83, 44.66], [1.67, 6.38, 44.57], [-0.62, 3.13, 44.57], [-3.78, 2.94, 44.47], [0.54, 4.75, 44.02], [0.5, 1.81, 43.51], [3.32, 5.75, 43.54], [-1.81, 3.44, 42.92], [1.02, 7.37, 42.9], [-1.76, 6.38, 42.41], [-1.47, 1.31, 41.97], [-0.63, 8.01, 41.87], [-2.93, 4.76, 41.87], [0.22, 4.95, 41.77], [-8.71, 6.39, 41.33], [0.56, 2.82, 40.81], [2.33, 5.38, 40.83], [-1.75, 4.45, 40.22], [0.02, 7.01, 40.2], [-1.8, 1.51, 39.71], [-6.69, 9.83, 39.26], [1.67, 6.38, 39.17], [-0.62, 3.13, 39.17], [-3.78, 2.94, 39.07], [0.54, 4.75, 38.62], [0.5, 1.81, 38.11], [3.32, 5.75, 38.14], [-1.81, 3.44, 37.52], [1.02, 7.37, 37.5], [-1.76, 6.38, 37.01], [-1.47, 1.31, 36.57], [-0.63, 8.01, 36.47], [-2.93, 4.76, 36.47], [0.22, 4.95, 36.36], [-8.71, 6.39, 35.93], [0.51, 2.81, 35.44], [2.34, 5.4, 35.44], [-1.77, 4.45, 34.81], [0.03, 7.0, 34.8], [-1.88, 1.54, 34.3], [-6.66, 9.8, 33.83], [1.68, 6.35, 33.76], [-0.63, 3.08, 33.78], [-3.77, 2.88, 33.64], [0.66, 4.62, 33.29], [0.49, 1.79, 32.7], [3.28, 5.68, 32.69], [-1.77, 3.34, 32.09], [0.99, 7.25, 32.04], [-1.72, 6.26, 31.63], [-1.55, 1.29, 31.02], [-0.71, 7.95, 31.01], [-2.92, 4.72, 31.0], [0.2, 4.91, 31.1], [-8.93, 6.56, 30.52], [0.6, 2.87, 29.97], [2.28, 5.22, 30.0]], "largest_force_eV_per_A": 0.07}, "notes_on_the_results": {"warnings": ["In the slab of NdRhO₃, the elements' potentials have shifted from the bulk's by amounts that differ by 0.27 eV, and their mean places its edges.", "In the joined cell, through much of the slab of NdRhO₃, some distances between neighbours have changed by about 0.3 Å beyond any strain, so it may no longer have the structure that is named."]}, "run_times": ["structure search with the learned potential PET-MAD and D3 (276 atoms): 833 s on 16 vCPUs (AMD EPYC).", "r²SCAN+rVV10 potentials and edges of a bulk crystal in our DFT code, 2 runs (8 to 20 atoms): 7 s each on 16 vCPUs (AMD EPYC).", "HSE06 band edges of a bulk crystal in our DFT code (8 atoms): 9 s on 16 vCPUs (AMD EPYC).", "HSE06 band edges of a bulk crystal in our DFT code (20 atoms): 101 s on 60 vCPUs (Intel Xeon).", "r²SCAN+rVV10 relaxation of a slab in our DFT code, 3 runs (96 to 276 atoms): 68 to 2,546 s each on 16 vCPUs (AMD EPYC, Intel Xeon).", "r²SCAN+rVV10 single point of a slab in our DFT code (276 atoms): 528 s on 60 vCPUs (Intel Xeon).", "r²SCAN+rVV10 single point of a slab in our DFT code, 2 runs (96 to 180 atoms): 87 to 322 s each on 16 vCPUs (AMD EPYC, Intel Xeon)."]}